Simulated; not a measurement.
{"subject": "a clean grain boundary", "material": "C (diamond)", "boundary": "Σ99 (557)[1-10] symmetric tilt boundary", "method": "Plane-wave PAW DFT in our DFT code, at 0 K, without vibrations or spin–orbit coupling. The cell is a periodic bicrystal of 232 atoms, with two equivalent boundaries about 11 Å apart. r²SCAN relaxed its atoms (to 0.01 eV/Å, from a shaken start in place of the program's test for saddles) and its third vector, with the other two held at r²SCAN's bulk lattice. The boundary's energy is the bicrystal's excess over the perfect crystal, on the same k-points in the plane. The work of separation is the energy to part one boundary into two faces in the same repeat, so it has no plastic work and no larger reconstruction. The faces are as the cut leaves them, and may keep part of the boundary. r²SCAN relaxed the faces on a coarser mesh, and their energy is on the bicrystal's. The values in HSE06 and PBEsol are single points on r²SCAN's structures, scaled evenly to each method's own bulk volume. The bicrystal's mesh has 7 k-points (5 in HSE06), a Gaussian smearing of 0.01 eV is extrapolated to none, and the smooth cutoff's middle is 450 eV in r²SCAN, 390 eV in HSE06 and 450 eV in PBEsol. The search for lower electronic states was on for these energies.", "search": "Potentials only proposed the structures. 3,907 trials, many with annealing, varied the grains' slide and the boundary's number of atoms, in repeats of up to 2 coincidence cells. Most ran on Tersoff's and Kumagai's potentials for silicon, scaled to this lattice, and the learned potential PET-MAD ranked the best. The first two searches, which were independent, ended on the same energy. r²SCAN relaxed 4 candidates, and this is the lowest that ended soundly, or the simplest within 0.003 J/m² plus 0.7% of it. The cut is the weakest that the potential found among 150 flat and wavy ones.", "lab_check": "Our energies of semiconductors' boundaries have no lab check, as we found no usable measurement in Si or Ge.", "our_tests": "These are of samples from all our crystals. Of 62 boundaries searched again, about three times as long and from other seeds, 4 fell by 3 to 5% in energy and no other by over 1%. In 30, grains 1.7 times as thick changed the energy by 1.3% on average (at most 6.5%), and the excess volume by 0.03 Å (10% of its mean). Relaxing 13 again, with no symmetry and the program's own tolerances and test for saddles, left 12 within 0.5%, while one grain of the other transformed. On six, VASP's r²SCAN was within 3% of our DFT code's in the work of separation, and in the energy within 4%, or 0.003 J/m² for a twin of 0.02.", "doubts": ["Its work of separation is an upper bound, as a larger repeat or a further search may find a weaker cut.", "Some of these results are doubtful; see the notes after them."], "geometry": {"relation": "The upper grain is the lower one turned by 180° about the boundary's normal.", "disorientation_deg": 62.6, "lower_grain's_directions": {"x": "[1-10]", "y": "[7 7 -10]"}, "r²SCAN_lattice_constants_A": [3.56, 3.56, 3.56], "in_series": ["symmetric tilt about [1-10], at 90.6° (the tilt angle, which is 0° on (001))"]}, "boundary_energy_J_m2": {"r²SCAN": 2.668, "HSE06": 2.704, "PBEsol": 2.552}, "work_of_separation_J_m2": {"r²SCAN": 6.64, "HSE06": 7.31, "PBEsol": 7.43}, "agreement": "The methods agree on the sign of the boundary's energy, and span 6% of r²SCAN's value. The methods agree on the sign of the work of separation, and span 12% of r²SCAN's value.", "r²SCAN_plain_faces": {"about": "r²SCAN relaxed the perfect crystal's slab, 14 Å thick or more and in its smallest repeat, at the flat cut on this plane that the potential found weakest. Where the grains' planes differ, it's the mean of their two slabs. They weren't rebuilt, and here lie well above the faces that the boundary's own cut leaves. The work to those faces is the work of that cleaving less the boundary's energy.", "work_of_cleaving_the_perfect_crystal_J_m2": 10.59, "work_of_separation_to_those_faces_J_m2": 7.92}, "r²SCAN_form": {"about": "A bond joins atoms within 1.93 Å. An atom is disturbed if its nearest shells, of twelve or more atoms, lie, as a root mean square, over a tenth of the shortest bond from their places in either grain. A hole's radius is the distance from its middle to the nearest nucleus. Counts are for one boundary.", "excess_volume_A3_per_A2": 0.24, "repeat_in_coincidence_cells": 2, "repeat's_area_A2": 63.1, "the_boundary's_plane_is": "no mirror or glide plane", "disturbed_atoms_per_nm2": 101.5, "net_bonds_missing_per_nm2": 0.0, "bonds_cut_in_separation_per_nm2": 22.2, "shortest_distances_A": {"bicrystal": {"C–C": 1.46}, "bulk": {"C–C": 1.54}}, "roomiest_hole's_radius_A": {"bicrystal": 1.86, "bulk": 1.54}}, "r²SCAN_sites": {"about": "The 12 most disturbed of the boundary's unlike sites, and then the bulk's.", "columns": ["element", "height_over_the_boundary_A", "in_each_repeat", "bonds", "shortest_bond_A", "mean_bond_A", "voronoi_volume_A3", "bader_charge_e"], "rows": [["C", 0.34, 1, 4, 1.5, 1.55, 6.1, -0.01], ["C", 0.34, 1, 4, 1.5, 1.55, 6.1, -0.01], ["C", 0.44, 1, 4, 1.47, 1.53, 5.4, 0.03], ["C", 0.44, 1, 4, 1.48, 1.53, 5.4, 0.03], ["C", 0.64, 1, 4, 1.56, 1.58, 6.3, 0.01], ["C", 0.47, 1, 4, 1.48, 1.59, 6.2, 0.02], ["C", -0.51, 1, 4, 1.48, 1.53, 5.7, 0.02], ["C", -0.47, 1, 4, 1.55, 1.57, 6.1, -0.01], ["C", -0.88, 1, 4, 1.53, 1.59, 6.4, -0.02], ["C", -0.87, 1, 4, 1.53, 1.59, 6.4, -0.02], ["C", 1.34, 1, 4, 1.48, 1.54, 5.7, -0.01], ["C", 1.34, 1, 4, 1.48, 1.54, 5.7, -0.01], ["C", "bulk", null, 4, 1.54, 1.54, 5.6, 0.0]]}, "band_edges_eV": {"about": "The bicrystal's levels are of its sampled k-points alone, which can miss their extremes by tenths of an eV, and a level within about 0.05 eV of an edge can't be told from it. The grains' edges are the perfect crystal's, aligned by the potentials at the atoms in their middles, and where the grains differ, the edge nearer to midgap is taken, and their offset alone narrows the cell's gap. A level beyond its edge, or a gap wider than the crystal's, comes from that sampling or the thin grains, and means only that no level was found in the gap there.", "r²SCAN": {"gap": 4.41, "the_perfect_crystal's_gap": 4.36, "highest_filled_level_over_the_valence_edge": -0.27, "lowest_empty_level_over_the_conduction_edge": -0.23}, "HSE06": {"gap": 5.46, "the_perfect_crystal's_gap": 5.36, "highest_filled_level_over_the_valence_edge": -0.27, "lowest_empty_level_over_the_conduction_edge": -0.18}, "PBEsol": {"gap": 4.08, "the_perfect_crystal's_gap": 4.04, "highest_filled_level_over_the_valence_edge": -0.26, "lowest_empty_level_over_the_conduction_edge": -0.21}}, "r²SCAN_other_forms": [{"repeat_in_coincidence_cells": 2, "boundary_energy_J_m2": 2.683, "excess_volume_A3_per_A2": 0.25}, {"repeat_in_coincidence_cells": 2, "boundary_energy_J_m2": 2.786, "excess_volume_A3_per_A2": 0.3}], "r²SCAN_structure": {"about": "The relaxed bicrystal, in Cartesian Å. One boundary lies at z = 10.62, and the other at about 0.", "cell": [[5.035, 0.0, 0.0], [1.259, 12.524, 0.0], [0.0, 0.0, 21.239]], "atoms": ["C 4.41 8.47 0.25", "C 1.89 8.47 0.25", "C 0.63 3.52 0.34", "C 3.15 3.52 0.34", "C 5.66 7.56 0.44", "C 3.15 7.56 0.44", "C 1.89 4.43 0.47", "C 4.41 4.40 0.64", "C 0.66 1.08 0.95", "C 3.11 1.08 0.95", "C 5.66 11.46 1.06", "C 3.15 11.42 1.06", "C 1.05 2.48 1.34", "C 2.73 2.48 1.34", "C 1.89 0.35 1.50", "C 4.41 0.46 1.51", "C 4.41 9.27 1.60", "C 1.88 9.27 1.60", "C 4.41 10.79 1.69", "C 1.88 10.79 1.69", "C 3.15 7.23 1.91", "C 5.66 7.23 1.91", "C 1.89 4.95 2.15", "C 4.41 4.93 2.17", "C 3.15 8.71 2.30", "C 5.66 8.70 2.30", "C 1.89 6.52 2.43", "C 4.41 6.51 2.44", "C 0.67 2.81 2.74", "C 3.10 2.81 2.74", "C 3.14 4.34 2.86", "C 0.64 4.34 2.86", "C 4.41 0.67 3.03", "C 1.89 0.64 3.05", "C 4.41 2.18 3.30", "C 4.41 11.06 3.32", "C 1.89 11.06 3.33", "C 1.89 2.17 3.42", "C 3.15 0.04 3.66", "C 0.63 0.04 3.66", "C 3.15 8.94 3.76", "C 5.66 8.93 3.76", "C 3.15 10.45 3.98", "C 5.66 10.44 3.98", "C 1.89 6.75 3.99", "C 4.41 6.75 3.99", "C 1.89 8.28 4.35", "C 4.41 8.28 4.35", "C 3.14 4.60 4.38", "C 0.63 4.60 4.38", "C 0.63 6.13 4.61", "C 3.15 6.13 4.61", "C 4.41 2.44 4.83", "C 1.89 2.43 4.88", "C 4.41 3.96 5.02", "C 1.89 3.96 5.04", "C 3.15 0.30 5.20", "C 0.63 0.30 5.20", "C 3.15 1.81 5.49", "C 0.62 1.81 5.50", "C 3.15 10.70 5.52", "C 5.66 10.70 5.52", "C 3.15 12.21 5.83", "C 5.66 12.21 5.83", "C 1.89 8.52 5.86", "C 4.41 8.52 5.87", "C 5.66 6.38 6.10", "C 3.15 6.38 6.10", "C 1.89 10.06 6.12", "C 4.41 10.05 6.16", "C 3.14 7.88 6.48", "C 5.67 7.88 6.48", "C 4.41 4.22 6.53", "C 1.89 4.22 6.54", "C 4.41 5.74 6.69", "C 1.89 5.74 6.70", "C 3.15 2.08 7.04", "C 0.62 2.08 7.04", "C 3.15 3.60 7.21", "C 0.63 3.60 7.21", "C 3.15 12.47 7.37", "C 5.66 12.47 7.37", "C 1.89 10.29 7.62", "C 1.89 1.47 7.70", "C 4.40 1.47 7.71", "C 4.41 10.28 7.72", "C 1.89 11.84 7.97", "C 4.41 11.82 7.99", "C 3.14 8.11 8.03", "C 5.67 8.11 8.03", "C 4.41 5.99 8.13", "C 1.89 5.99 8.14", "C 5.70 9.63 8.29", "C 3.11 9.63 8.29", "C 4.41 7.44 8.59", "C 1.89 7.44 8.60", "C 0.63 3.91 8.72", "C 3.15 3.91 8.72", "C 3.14 5.43 8.77", "C 0.63 5.43 8.77", "C 1.89 1.76 9.33", "C 4.40 1.76 9.33", "C 1.89 3.35 9.44", "C 4.40 3.36 9.44", "C 4.41 12.02 9.50", "C 1.89 12.13 9.51", "C 1.04 9.91 9.74", "C 2.74 9.91 9.74", "C 0.63 1.10 9.95", "C 3.15 1.08 9.96", "C 3.11 11.39 10.07", "C 5.70 11.39 10.07", "C 4.41 6.99 10.11", "C 0.63 6.11 10.14", "C 3.14 6.11 10.14", "C 1.89 7.02 10.15", "C 4.41 4.05 10.87", "C 1.89 4.05 10.87", "C 5.66 9.00 10.96", "C 3.15 9.00 10.96", "C 0.63 4.96 11.06", "C 3.15 4.96 11.06", "C 4.41 8.09 11.09", "C 1.89 8.12 11.26", "C 3.18 11.44 11.57", "C 5.63 11.44 11.57", "C 0.63 1.07 11.68", "C 3.15 1.11 11.68", "C 5.25 10.04 11.96", "C 3.56 10.04 11.96", "C 4.41 12.18 12.12", "C 1.89 12.06 12.13", "C 1.88 3.26 12.22", "C 4.41 3.26 12.22", "C 1.88 1.73 12.31", "C 4.41 1.73 12.31", "C 3.15 5.29 12.53", "C 0.63 5.30 12.53", "C 4.41 7.57 12.77", "C 1.89 7.60 12.79", "C 3.15 3.81 12.92", "C 0.63 3.82 12.92", "C 4.41 6.01 13.05", "C 1.89 6.01 13.06", "C 5.62 9.71 13.36", "C 3.19 9.71 13.36", "C 3.16 8.18 13.48", "C 5.65 8.18 13.48", "C 1.89 11.86 13.65", "C 4.41 11.88 13.67", "C 1.89 10.34 13.92", "C 1.89 1.46 13.94", "C 4.41 1.46 13.95", "C 4.41 10.35 14.03", "C 3.14 12.49 14.27", "C 5.67 12.49 14.28", "C 3.15 3.59 14.38", "C 0.63 3.59 14.38", "C 3.14 2.08 14.60", "C 0.63 2.08 14.60", "C 4.41 5.77 14.61", "C 1.89 5.77 14.61", "C 4.41 4.24 14.97", "C 1.89 4.24 14.97", "C 3.15 7.92 15.00", "C 5.66 7.92 15.00", "C 5.66 6.39 15.23", "C 3.15 6.40 15.23", "C 1.89 10.08 15.45", "C 4.41 10.10 15.50", "C 1.89 8.56 15.64", "C 4.41 8.56 15.66", "C 3.14 12.22 15.82", "C 5.67 12.22 15.82", "C 3.14 10.71 16.11", "C 5.67 10.71 16.11", "C 3.14 1.83 16.14", "C 0.63 1.83 16.14", "C 3.14 0.32 16.45", "C 0.63 0.32 16.45", "C 4.41 4.00 16.48", "C 1.89 4.00 16.49", "C 0.63 6.14 16.72", "C 3.15 6.15 16.72", "C 4.41 2.47 16.74", "C 1.89 2.48 16.78", "C 0.63 4.64 17.10", "C 3.15 4.64 17.10", "C 1.89 8.31 17.15", "C 4.41 8.30 17.16", "C 1.89 6.78 17.31", "C 4.41 6.78 17.32", "C 3.14 10.44 17.66", "C 5.67 10.44 17.66", "C 5.67 8.92 17.83", "C 3.15 8.92 17.82", "C 3.14 0.06 17.99", "C 0.63 0.06 17.99", "C 4.41 2.23 18.24", "C 4.40 11.06 18.32", "C 1.89 11.06 18.32", "C 1.89 2.24 18.34", "C 4.41 0.68 18.59", "C 1.89 0.70 18.61", "C 3.15 4.41 18.65", "C 0.62 4.41 18.65", "C 1.89 6.53 18.75", "C 4.41 6.53 18.76", "C 0.59 2.90 18.91", "C 3.19 2.90 18.91", "C 1.89 5.09 19.21", "C 4.41 5.08 19.22", "C 3.15 8.61 19.34", "C 5.66 8.62 19.34", "C 3.15 7.09 19.39", "C 5.66 7.09 19.39", "C 4.40 10.76 19.95", "C 1.89 10.76 19.95", "C 4.40 9.17 20.06", "C 1.89 9.17 20.06", "C 1.89 0.50 20.12", "C 4.41 0.39 20.13", "C 5.25 2.62 20.36", "C 3.56 2.62 20.36", "C 5.66 11.42 20.57", "C 3.15 11.45 20.58", "C 3.19 1.13 20.69", "C 0.59 1.13 20.69", "C 1.89 5.53 20.72", "C 5.66 6.41 20.76", "C 3.15 6.41 20.76", "C 4.41 5.51 20.77"]}, "notes_on_the_results": {"doubts": ["Few or none of the search's random starts led straight to this form, so a lower one may well exist.", "The boundaries' dipoles leave a field in the grains, of about 0.2 V across one, which shifts this cell's levels.", "In r²SCAN, HSE06 and PBEsol the cleaved cell is spin-polarised."]}, "run_times": ["search for the boundary's low forms, on Tersoff's potential for silicon (in LAMMPS) and the learned potential PET-MAD, 2 runs: 1,164 to 1,692 s each on 16 vCPUs (AMD EPYC, Intel Xeon).", "search for the boundary's low forms, on Kumagai's potential for silicon (in LAMMPS) and the learned potential PET-MAD, 2 runs: 1,237 to 1,482 s each on 16 vCPUs (Intel Xeon).", "r²SCAN relaxation of the bulk, in our DFT code (2 atoms): 4 s on 16 vCPUs (AMD EPYC).", "r²SCAN relaxation of one form of the boundary, with single points of it and of the perfect crystal, in our DFT code, 4 runs (224 to 232 atoms): 42 to 67 s each on 32 vCPUs (AMD EPYC).", "r²SCAN single points of the bicrystal and the perfect crystal, in our DFT code (232 atoms): 153 s on 32 vCPUs (Intel Xeon).", "search for the weakest cut, on the learned potential PET-MAD (232 atoms): 240 s on 16 vCPUs (Intel Xeon).", "r²SCAN relaxation and single point of the cleaved cell, in our DFT code (232 atoms): 1,834 s on 32 vCPUs (AMD EPYC).", "HSE06 relaxation of the bulk, in our DFT code (2 atoms): 16 s on 16 vCPUs (AMD EPYC).", "HSE06 single points of the bicrystal and the perfect crystal, in our DFT code (232 atoms): 44 s on one H100.", "HSE06 single point of the cleaved cell, in our DFT code (232 atoms): 88 s on one H100.", "PBEsol relaxation of the bulk, in our DFT code (2 atoms): 5 s on 16 vCPUs (AMD EPYC).", "PBEsol single points of the bicrystal and the perfect crystal, in our DFT code (232 atoms): 13 s on one H100.", "PBEsol single point of the cleaved cell, in our DFT code (232 atoms): 37 s on one H100.", "r²SCAN single points of the bicrystal and the perfect crystal, in our DFT code, 2 runs (232 atoms): 11 to 13 s each on one H100.", "search for the perfect crystal's weakest flat cut, on the learned potential PET-MAD (80 atoms): 65 s on 8 vCPUs (AMD EPYC).", "r²SCAN relaxation and single point of the cleaved cell, in our DFT code (80 atoms): 34 s on one H100."]}